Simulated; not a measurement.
{"property": "cleavage with guests", "host": "Fe", "host_structure": "bcc", "plane": "(1 1 0)", "guest": "H between sites", "coverage": "4.55 per nm², which is 1 in 4 of the plane's own cells", "series": ["The cleavage of bcc Fe on (1 1 0), with guests between sites, 1 in 4 cells", "The cleavage of bcc Fe on (1 1 0), with H between sites"], "definition": "The guests lie in an ordered sheet at the cut. The work of separation is the energy to part the crystal at a cut, per unit area, and so is the sum of the two new faces' energies. The rigid one moves the two sides apart with no atom relaxed, and the traction is its slope with the opening. The relaxed work's change for each guest is the guest's energy on the new face less that in the crystal, which is the segregation energy in Rice and Wang's theory of embrittlement. A negative one weakens the crystal. The number of guests is fixed, as in a fast fracture, and every cell is neutral. The relaxed work takes them from their lowest form in the crystal to their lowest on a face, and the rigid one parts the crystal as it has relaxed around them. The rigid values are those of one cut. The cut one layer further along, or one that leaves the guests on the other half, can be weaker. Other defects of the same atoms in the crystal, such as a guest on a host atom's site, with that atom pushed out, weren't searched, and may be lower. The z axis is the plane's normal, so a slab's upper face is (1 1 0).", "method": "PBEsol in VASP 6.6.1 (a patched build), on 28 sites that are 13.8 Å thick, in a cell of 4.83 × 4.83 Å at 109°, with about 12.5 Å of vacuum once they're apart. The learned potential PET-OMat ranked the plane's cuts, of which PBEsol's lowest was taken, and searched the clean faces for a reconstruction in this cell. It then relaxed the guest from a grid over the faces and from just under them, and from the crystal's empty spheres near the cut, in 137 relaxations. PBEsol relaxed the lowest forms, and every value and structure here is DFT's. In the crystal the plane's lattice and the cell's lean were held, and its height relaxed on the coarser mesh, so the traction at no opening isn't quite zero. The guest was given no moment of its own in its relaxations. Proposed forms in which a layer peels off, or a whole dense plane of a clean face slides onto other sites, were left out, since in a metastable crystal they begin another phase. The slab's middle, with 4 of its atoms, was held as in the crystal. The rest was relaxed on 32 k-points, and the energy is on 100 k-points, with Methfessel–Paxton smearing of 0.16 eV and, where its faces differ, a dipole correction. A relaxation had that only if the slab has a gap and its two vacuum levels differ by over 1 eV. The closed cell has the same points in the plane, and its cut was opened by lengthening its third vector, with fewer points along that as it opens, which can move the curve's tail by up to 3% of the work. All values are from plane waves to 600 eV and the PAW datasets Fe_sv_GW and H_GW. Stresses were corrected for the basis's Pulay stress. The runs had collinear spin, from a ferromagnetic start. r²SCAN, RPBE and r²SCAN+rVV10 repeated the key energies, and the traction at PBEsol's peak, as single points on its structures, strained to their own lattices, but for r²SCAN+rVV10, which is on r²SCAN's. The other functionals had the starting moments of PBEsol's magnetic states, and tried no others. Bader's charges are from critic2. Neighbours are listed out to 2.95 Å, or to 1.22 times the nearest one's distance if that is more, and gaps are those on the k-mesh. There is no spin–orbit coupling, zero-point motion or temperature.", "known_errors": "On the cases calculated so far, the main method passed its check against published measurements, most of them taken from abstracts or at second hand: against hydrogen's measured heats of adsorption on metals, less those of solution, the sign was right in 16 of 16. The size was off by 27% (0.19 eV) at the median of 16, and typically 1.3 times the measured one, and the order was right in 96% of the pairs whose measurements differ by over 30%. In a few tests, a finer k-mesh, a thicker slab or single points in a second code, our DFT code, moved a guest's change in the relaxed work by about 0.01 eV, or under 1% of its cell's work. A harder search of 9 random cases moved none by over 0.01 eV. Those forms are included, but a face, or a guest on a site, may have a lower one too. The changes in the rigid work and the traction depend far more on the guest's form, and on how it lies to the cut: with N in AlN, two equally low forms give the first as 0.0 and −1.0 eV. r²SCAN overstates ferromagnetic metals' moments, so PBEsol is the main method here.", "change_in_the_relaxed_work_eV_per_guest": {"PBEsol": -1.07, "r2SCAN": -0.9, "RPBE": -0.88, "r2SCAN+rVV10": -0.9}, "agreement_on_that_change": "The methods agree on the sign. They span 0.19 eV, or 20% of their mean size.", "change_in_the_relaxed_work_percent": {"PBEsol": -13.3, "r2SCAN": -12.2, "RPBE": -13.8, "r2SCAN+rVV10": -10.9}, "change_in_the_rigid_work_eV_per_guest": {"PBEsol": -0.81, "r2SCAN": -0.61, "RPBE": -0.65, "r2SCAN+rVV10": -0.61}, "change_in_the_peak_traction_percent": {"PBEsol": -4.1, "r2SCAN": -0.3, "RPBE": -1.0, "r2SCAN+rVV10": -0.5}, "agreement_on_the_traction's_change": "A method is within 1.5 percentage points of zero, so the sign is unsure. The methods span 3.8 percentage points, or 258% of their mean size.", "relaxed_work_of_separation_J_per_m2": {"with_guests": {"PBEsol": 5.11, "r2SCAN": 4.47, "RPBE": 3.81, "r2SCAN+rVV10": 5.09}, "clean": {"PBEsol": 5.89, "r2SCAN": 5.09, "RPBE": 4.42, "r2SCAN+rVV10": 5.71}}, "peak_traction_GPa": {"with_guests": {"PBEsol": 38.7, "r2SCAN": 33.0, "RPBE": 29.9, "r2SCAN+rVV10": 34.8}, "clean": {"PBEsol": 40.4, "r2SCAN": 33.1, "RPBE": 30.2, "r2SCAN+rVV10": 34.9}}, "cut": {"bonds_broken_in_the_cell": "8 Fe–Fe of 2.41 Å, 8 Fe–Fe of 2.79 Å", "outermost_atoms": "4 Fe on both faces", "gap_between_its_atomic_planes_ang": 1.97}, "perfect_crystal_PBEsol": {"space_group": "Im-3m (229)", "conventional_cell_to_which_the_indices_refer": {"a_ang": 2.788}, "atoms": [{"element": "Fe", "neighbours_ang": "8 Fe at 2.415, 6 Fe at 2.788", "bader_charge_e": 0.0, "moment_muB": 2.11}]}, "guest_in_the_crystal_PBEsol": {"distance_from_the_cut's_middle_ang": 0.0, "neighbours_ang": "4 Fe at 1.636, 4 Fe at 2.523", "bader_charge_e": -0.35, "moment_muB": -0.02, "expansion_along_the_normal_ang": 0.11, "starts_on_the_coarser_mesh": [{"start": "one of the search's", "ended": "as the one given"}, {"start": "one of the search's", "energy_eV": 0.0}, {"start": "a shake of the best", "energy_eV": 0.0}], "structure": {"cell_ang": [[4.829, 0.0, 0.0], [-1.61, 4.553, 0.0], [-0.805, -1.138, 13.907]], "atoms_ang": ["Fe 0.818 1.123 0.998", "Fe 1.621 2.259 2.999", "Fe 2.430 3.399 4.973", "Fe 3.235 4.538 6.944", "Fe 4.040 5.676 8.915", "Fe 4.846 6.819 10.889", "Fe 5.649 7.955 12.890", "Fe -0.029 3.403 1.045", "Fe 0.824 4.542 2.999", "Fe 1.625 5.675 4.976", "Fe 2.431 6.814 6.943", "Fe 3.234 7.952 8.915", "Fe 4.044 9.095 10.884", "Fe 4.843 10.227 12.890", "Fe 3.236 1.125 0.998", "Fe 4.037 2.256 3.004", "Fe 4.844 3.401 4.973", "Fe 5.649 4.537 6.945", "Fe 6.455 5.676 8.912", "Fe 7.256 6.810 10.889", "Fe 8.046 7.993 12.844", "Fe 2.473 3.398 1.045", "Fe 3.238 4.545 3.004", "Fe 4.040 5.677 4.976", "Fe 4.844 6.814 6.944", "Fe 5.648 7.952 8.912", "Fe 6.449 9.086 10.884", "Fe 7.275 10.189 12.843", "H 2.028 -2.292 13.898"]}}, "guest_on_a_face_PBEsol": {"face": "upper", "height_over_the_host's_outermost_atom_ang": 0.94, "neighbours_ang": "2 Fe at 1.763, 1 Fe at 1.775, 1 Fe at 2.631", "bader_charge_e": -0.34, "moment_muB": -0.02, "work_function_eV": 4.95, "moment_muB_per_cell": 61.64, "starts_on_the_coarser_mesh": [{"start": "one of the search's", "ended": "as the one given"}, {"start": "a shake of the best", "energy_eV": 0.0}], "structure": {"cell_ang": [[4.829, 0.0, 0.0], [-1.61, 4.553, 0.0], [0.0, 0.0, 24.3]], "atoms_ang": ["Fe 0.805 1.138 6.270", "Fe 1.609 2.276 8.231", "Fe 2.414 3.414 10.204", "Fe 3.219 4.552 12.164", "Fe 4.024 5.690 14.131", "Fe 4.829 6.830 16.109", "Fe 5.630 7.970 18.085", "Fe 0.000 3.415 6.271", "Fe 0.804 4.552 8.232", "Fe 1.609 5.690 10.204", "Fe 2.414 6.829 12.164", "Fe 3.219 7.968 14.128", "Fe 4.021 9.107 16.117", "Fe 4.821 10.235 18.076", "Fe 3.218 1.138 6.271", "Fe 4.024 2.276 8.231", "Fe 4.829 3.415 10.204", "Fe 5.634 4.552 12.164", "Fe 6.437 5.691 14.128", "Fe 7.243 6.829 16.104", "Fe 8.053 7.977 18.076", "Fe 2.413 3.415 6.271", "Fe 3.219 4.553 8.231", "Fe 4.024 5.691 10.204", "Fe 4.829 6.829 12.164", "Fe 5.633 7.967 14.129", "Fe 6.437 9.105 16.109", "Fe 7.251 10.238 18.078", "H -0.413 1.999 19.026"]}}, "clean_slab_PBEsol": {"work_function_eV": 4.96, "moment_muB_per_cell": 61.67, "largest_move_from_the_crystal's_sites_ang": 0.02}, "rigid_opening_with_guests_PBEsol": {"columns": ["opening_ang", "energy_J_per_m2", "traction_GPa", "largest_moment_muB"], "rows": ["0 | 0.0 | 0.22 | 2.25", "0.25 | 0.444 | 30.1 | 2.37", "0.45 | 1.148 | 38.1 | 2.43", "0.53 | 1.457 | 38.7 | 2.45", "0.65 | 1.92 | 37.8 | 2.47", "0.9 | 2.805 | 31.9 | 2.51", "1.4 | 4.044 | 17.9 | 2.54", "2.2 | 4.925 | 5.71 | 2.56", "apart | 5.305 | – | 2.55"]}, "rigid_opening_clean_PBEsol": {"columns": ["opening_ang", "energy_J_per_m2", "traction_GPa", "largest_moment_muB"], "rows": ["0 | 0.0 | 0.29 | 2.11", "0.25 | 0.443 | 30.4 | 2.24", "0.45 | 1.163 | 39.3 | 2.31", "0.56 | 1.605 | 40.4 | 2.34", "0.65 | 1.967 | 39.9 | 2.36", "0.9 | 2.915 | 34.7 | 2.41", "1.4 | 4.304 | 20.9 | 2.45", "2.2 | 5.369 | 7.44 | 2.46", "apart | 5.894 | – | 2.43"]}, "run_times": ["PBEsol relaxation of the crystal, in VASP (1 atoms): 169 s on 16 vCPUs (AMD EPYC).", "a search of cuts and their faces on the learned potential PET-OMat (7 atoms): 67 s on 16 vCPUs (AMD EPYC).", "PBEsol relaxation of a slab, in VASP (7 atoms): 270 s on 16 vCPUs (AMD EPYC).", "PBEsol relaxation of a slab, from a shake, in VASP (7 atoms): 557 s on 16 vCPUs (AMD EPYC).", "a search of faces in a wider cell on the learned potential PET-OMat (28 atoms): 233 s on 16 vCPUs (AMD EPYC).", "PBEsol relaxation of a slab, in VASP, 2 runs (28 to 29 atoms): 2,000 to 7,924 s each on 32 vCPUs (AMD EPYC).", "PBEsol relaxation of a slab, from a shake, in VASP, 2 runs (28 to 29 atoms): 5,585 to 9,928 s each on 32 vCPUs (AMD EPYC).", "a search of a guest's sites on the learned potential PET-OMat (28 atoms): 29 s on 16 vCPUs (AMD EPYC).", "PBEsol single point of the closed cell, in VASP, 3 runs (28 to 29 atoms): 568 to 3,948 s each on 32 vCPUs (AMD EPYC, Intel Xeon).", "PBEsol single point of a slab, in VASP, 4 runs (28 to 29 atoms): 3,114 to 9,576 s each on 32 vCPUs (AMD EPYC).", "PBEsol single point of a partly opened cut, in VASP, 14 runs (28 to 29 atoms): 2,906 to 14,441 s each on 32 vCPUs (AMD EPYC, Intel Xeon).", "r²SCAN relaxation of the crystal, in VASP (1 atoms): 167 s on 16 vCPUs (AMD EPYC).", "r²SCAN single point of the closed cell, in VASP, 2 runs (28 to 29 atoms): 4,449 to 5,014 s each on 32 vCPUs (AMD EPYC, Intel Xeon).", "r²SCAN single point of a slab, in VASP, 4 runs (28 to 29 atoms): 3,963 to 21,885 s each on 32 vCPUs (AMD EPYC, Intel Xeon).", "r²SCAN single point of a partly opened cut, in VASP, 2 runs (28 to 29 atoms): 6,422 to 24,219 s each on 32 vCPUs (AMD EPYC).", "RPBE relaxation of the crystal, in VASP (1 atoms): 84 s on 16 vCPUs (AMD EPYC).", "RPBE single point of the closed cell, in VASP, 2 runs (28 to 29 atoms): 2,833 to 3,640 s each on 32 vCPUs (AMD EPYC).", "RPBE single point of a slab, in VASP, 4 runs (28 to 29 atoms): 3,108 to 8,159 s each on 32 vCPUs (AMD EPYC).", "RPBE single point of a partly opened cut, in VASP, 2 runs (28 to 29 atoms): 5,280 to 9,737 s each on 32 vCPUs (AMD EPYC).", "r²SCAN+rVV10 single point of the closed cell, in VASP, 2 runs (28 to 29 atoms): 4,925 to 6,655 s each on 32 vCPUs (AMD EPYC, Intel Xeon).", "r²SCAN+rVV10 single point of a slab, in VASP, 4 runs (28 to 29 atoms): 5,366 to 13,858 s each on 32 vCPUs (AMD EPYC, Intel Xeon).", "r²SCAN+rVV10 single point of a partly opened cut, in VASP, 2 runs (28 to 29 atoms): 8,282 to 17,718 s each on 32 vCPUs (AMD EPYC).", "a search of a guest's sites under the faces on the learned potential PET-OMat (28 atoms): 23 s on 16 vCPUs (Intel Xeon).", "a search of a guest's sites in the crystal on the learned potential PET-OMat (28 atoms): 75 s on 16 vCPUs (AMD EPYC).", "PBEsol relaxation of the crystal with its guest, in VASP, 2 runs (29 atoms): 2,086 to 13,234 s each on 32 vCPUs (AMD EPYC).", "PBEsol relaxation of the crystal with its guest, from a shake, in VASP (29 atoms): 8,621 s on 32 vCPUs (AMD EPYC)."]}